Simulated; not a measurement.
{"material": "Pbam Ca₂SnO₄(010) on I4/mmm Bi₂O₂Se(112)", "family": "junctions of semiconductors and insulators", "design": {"substrate": "Bi2O2Se", "film": "Ca2SnO4", "fit": 1}, "method": "One abrupt interface between two stoichiometric slabs in vacuum, at 0 K, with the film strained to the substrate. Indices are on the axes of each space group's standard setting. Each crystal was relaxed beforehand in r²SCAN+rVV10 in VASP. The learned potential PET-MAD ranked its faces and endings, and with D3 chose the arrangement, and but for magnetic metals and some other magnets set the film's thinning and inner displacements and each slab's far face, which DFT holds as they are. r²SCAN+rVV10 in our DFT code (PAW, 480 eV, dipole correction) relaxed up to 6 Å on each side of the interface, and the same atoms of each slab alone, for up to three pairs of endings. The values are those of the pair with the highest work of separation less the cost of its two cuts, which is the potential's less what the bare slabs gain in DFT. Band edges are those of the unstrained bulk crystals in HSE06, plus any spin–orbit shift, lined up by the atoms' potentials in each slab's middle, and followed to the interface along any field there. The spin–orbit shifts of Bi₂O₂Se are HSE06's own, on that build. They're how far the whole zone's edges move, against the mean potential, when the coupling is turned on. The spin–orbit shifts of Ca₂SnO₄ are from r²SCAN in VASP.", "check_against_measurements": {"summary": "The valence offsets were compared with published measurements on 103 pairs, whatever face was measured, and the conduction offsets on 40, many of them derived from measured gaps. They were 0.91 and 0.93 eV off (root mean square). Half of the valence offsets were within 0.38 eV, but 19 missed by over 1 eV, and the worst by 3.9 eV. Sorted afterwards, those with a face that is said to be made neutral by a partly filled plane, or with a warning of a field, did no better than predicting no change, and those with a gap of over 6 eV were about 1.2 eV off. The work and the dipole are unchecked. About a fifth of the library was added after this comparison: most of its magnets, ordered alloys and semimetals, every crystal of over 24 atoms, and those with Pr, Nd or a noble gas.", "properties": {"valence offset": {"bar": "missed, with a mean error in a change of 0.92 eV, against a bar of 0.35 and 1.76 for predicting no change", "least_change_taken_as_resolved": "0.95 eV"}, "conduction offset": {"bar": "missed, with a mean error in a change of 0.70 eV, against a bar of 0.35 and 1.42 for predicting no change", "least_change_taken_as_resolved": "0.95 eV"}}}, "known_limit": "Our DFT code often warns that a k-mesh, which is shifted off Γ, lacks the crystal's symmetry. For 107 bulk crystals with that warning, the HSE06 gaps were within 0.1 eV of VASP's. Its effect on the slabs is untested.", "warnings": ["Nothing tests how far the two crystals would react in time, or whether this interface could be grown. Other faces, endings or oxygen contents can give very different values."], "caution": "Some of these results are doubtful; see the notes after them.", "substrate": {"formula": "Bi2O2Se", "space_group": "I4/mmm", "lattice_lengths_A": [3.884, 3.884, 12.224], "face": "(112)", "cells_in_the_ending": 1, "outer_planes_before_relaxing": "Bi, O₂Se at 0.7 Å, Bi at 1.5 Å, Bi at 2.5 Å", "on_the_relaxed_bare_face": "each element's outermost atom lies at a depth of 0.0 Å for Bi, 0.4 Å for O and 0.4 Å for Se", "hse06_gap_eV": 0.86, "r2scan_rvv10_gap_without_spin_orbit_coupling_eV": 0.85, "spin_orbit_coupling_included": true, "bare_ionisation_energy_eV": 5.27, "bare_electron_affinity_eV": 4.41}, "film": {"formula": "Ca2SnO4", "space_group": "Pbam", "lattice_lengths_A": [5.748, 9.68, 3.268], "face": "(010)", "cells_in_the_ending": 1, "outer_planes_before_relaxing": "CaO, CaO at 1.3 Å, O at 2.6 Å", "on_the_relaxed_bare_face": "each element's outermost atom lies at a depth of 0.0 Å for O, 0.0 Å for Ca and 2.9 Å for Sn", "note": "The lattice lengths are the unstrained crystal's, and the bare levels the strained film's.", "hse06_gap_eV": 4.47, "r2scan_rvv10_gap_without_spin_orbit_coupling_eV": 3.46, "spin_orbit_coupling_included": true, "bare_ionisation_energy_eV": 5.95, "bare_electron_affinity_eV": 1.47}, "fit": "2 cells of Ca₂SnO₄(010) on 1 of Bi₂O₂Se(112), with [100] along [1-10], in 36.8 Å² and 101 atoms; the film is strained by +2.5% and −4.4% in the plane and +1.1% along its normal", "values": {"valence_offset_eV": -2.66, "conduction_offset_eV": 0.95, "work_of_separation_J_per_m2": 1.73, "shortest_distance_across_A": 2.24, "interface_dipole_eV": -1.98, "alignment": "straddling (type I), with the lower conduction edge in Bi₂O₂Se and the higher valence edge in Bi₂O₂Se"}, "standard_errors": {"work_of_separation_J_per_m2": 0.15, "valence_offset_eV": 0.54, "conduction_offset_eV": 0.54, "interface_dipole_eV": 0.38, "shortest_distance_across_A": 0.02}, "definitions": {"valence_offset_eV": "The film's valence edge less the substrate's.", "conduction_offset_eV": "The film's conduction edge less the substrate's.", "work_of_separation_J_per_m2": "The energy to part the interface into two relaxed slabs, with the film still strained.", "shortest_distance_across_A": "The shortest distance between an atom of the substrate and one of the film.", "interface_dipole_eV": "How far joining raises the film's levels against the substrate's, from where a common vacuum level puts them.", "standard_errors": "Rough allowances for tied endings, a field in a slab, charge in r²SCAN's bands or a semimetal's gap on the k-mesh. They aren't statistical, and leave out the method's own error."}, "search": ["the learned potential PET-MAD, with D3's dispersion, relaxed 30 placings of 3 pairs of endings, and has a work of separation of 1.81 J/m² for this one", "Bi₂O₂Se ends, before relaxing and in one cell of its face, in Bi, O₂Se at 0.7 Å, Bi at 1.5 Å, Bi at 2.5 Å", "Ca₂SnO₄ ends, before relaxing and in one cell of its face, in CaO, CaO at 1.3 Å, O at 2.6 Å"], "other_endings": ["in the same DFT with Ca₂SnO₄ ending in CaO, O at 1.4 Å, Sn at 1.9 Å, O at 2.3 Å, which ranks 0.02 J/m² behind: valence offset −1.59 eV, conduction offset +2.03 eV, dipole −1.22 eV and work of separation 1.43 J/m², with a bare ionisation energy of 5.64 eV for Ca₂SnO₄ and O–Bi nearest across (its joined cell's furthest atom, of Bi, moved 0.40 Å)", "in the same DFT with Ca₂SnO₄ ending in O, Sn at 0.5 Å, O at 1.0 Å, CaO at 2.3 Å, which ranks 0.18 J/m² behind: valence offset −1.83 eV, conduction offset +1.79 eV, dipole +0.72 eV and work of separation 1.57 J/m², with a bare ionisation energy of 7.82 eV for Ca₂SnO₄ and Sn–O nearest across (its joined cell's furthest atom, of O, moved 0.50 Å; less sure, for states deep in a bare slab's gap)", "another pair of endings ties with the first, in this ranking or in the potential's alone, so its values could have come first"], "bonding": "shortest distance across 2.24 Å (O–Bi, the film's atom first); contacts within 1.17 times their covalent radii and 0.7 Å of both atoms' shortest: O–Bi 5.4 per nm² at 2.24–2.27 Å, Ca–O 5.4 per nm² at 2.30 Å, Ca–Se 2.7 per nm² at 2.71 Å", "structure": {"cell_A": [[5.494, 0.0, 0.0], [0.0, 6.701, 0.0], [0.0, 0.0, 53.76]], "symbols": "Bi O O Se Bi Bi O O Se Bi Bi O O Se Bi Bi O O Se Bi Bi O O Se Bi Bi O O Se Bi Bi O O Se Bi Bi O O Se Bi Bi O O Se Bi O Sn O Ca O O Ca O Sn O Ca O O Ca O Sn O Ca O O Ca O Sn O Ca O O Ca O Sn O Ca O O Ca O Sn O Ca O O Ca O Sn O Ca O O Ca O Sn O Ca O O Ca", "substrate_atoms": 45, "positions_from_the_learned_potential_A": [[2.74, 0.8, 6.5], [4.05, 5.79, 6.84], [1.43, 5.79, 6.84], [5.49, 2.23, 6.86], [2.74, 4.15, 7.47], [5.49, 6.31, 8.42], [1.4, 4.52, 9.24], [4.09, 4.52, 9.24], [2.75, 1.18, 9.23], [0.0, 2.85, 9.93], [2.75, 5.12, 11.02], [4.12, 3.41, 11.76], [1.37, 3.41, 11.76], [5.49, 0.05, 11.76], [2.75, 1.69, 12.49], [5.49, 3.99, 13.53], [1.37, 2.28, 14.26], [4.12, 2.28, 14.26], [2.75, 5.63, 14.26], [5.49, 0.57, 15.0], [2.75, 2.87, 16.03], [4.12, 1.15, 16.77], [1.37, 1.15, 16.77], [5.49, 4.5, 16.77], [2.75, 6.14, 17.5], [5.49, 1.74, 18.54], [1.37, 0.03, 19.27], [4.12, 0.03, 19.27], [2.75, 3.38, 19.27], [5.49, 5.01, 20.01], [2.75, 0.61, 21.04], [4.12, 5.6, 21.78], [1.37, 5.6, 21.78], [5.49, 2.25, 21.78], [2.79, 3.9, 22.57], [0.0, 6.07, 23.6], [1.36, 4.42, 24.23], [4.16, 4.39, 24.3], [2.7, 1.15, 24.15], [0.11, 2.72, 24.74], [2.74, 4.79, 26.72], [4.02, 3.16, 27.41], [1.39, 3.07, 26.7], [5.43, 6.51, 26.64], [2.8, 1.42, 27.08], [3.9, 3.24, 47.26], [2.79, 4.92, 46.67], [1.52, 3.24, 46.29], [5.16, 3.24, 45.05], [3.57, 4.92, 44.83], [0.81, 4.92, 43.76], [2.42, 3.24, 43.6], [4.28, 3.24, 42.32], [0.05, 4.92, 41.88], [1.32, 3.24, 41.42], [3.19, 3.23, 40.11], [4.79, 4.91, 40.01], [2.05, 4.91, 38.86], [0.44, 3.23, 38.76], [4.06, 3.24, 37.45], [2.8, 4.92, 36.99], [1.53, 3.24, 36.52], [5.16, 3.25, 35.21], [3.55, 4.93, 35.11], [0.8, 4.93, 33.98], [2.42, 3.25, 33.89], [4.27, 3.25, 32.55], [0.04, 4.9, 32.12], [1.33, 3.27, 31.66], [3.14, 3.27, 30.29], [4.81, 4.91, 30.22], [2.17, 4.97, 28.88], [0.4, 3.26, 28.78], [3.9, 6.59, 47.26], [2.79, 1.57, 46.67], [1.52, 6.59, 46.29], [5.16, 6.59, 45.05], [3.57, 1.57, 44.83], [0.81, 1.57, 43.76], [2.42, 6.59, 43.6], [4.28, 6.59, 42.32], [0.05, 1.57, 41.88], [1.32, 6.59, 41.42], [3.19, 6.58, 40.11], [4.79, 1.56, 40.01], [2.05, 1.56, 38.86], [0.44, 6.58, 38.76], [4.06, 6.6, 37.45], [2.8, 1.57, 36.99], [1.53, 6.59, 36.52], [5.16, 6.6, 35.21], [3.55, 1.58, 35.11], [0.81, 1.57, 33.96], [2.42, 6.6, 33.89], [4.28, 6.6, 32.54], [0.05, 1.6, 32.09], [1.32, 6.58, 31.63], [3.23, 6.6, 30.41], [4.79, 1.59, 30.21], [2.07, 1.58, 29.16], [0.58, 6.58, 29.29]], "relaxed_positions_A": [[2.74, 0.8, 6.5], [4.05, 5.79, 6.84], [1.43, 5.79, 6.84], [5.49, 2.23, 6.86], [2.74, 4.15, 7.47], [5.49, 6.31, 8.42], [1.4, 4.52, 9.24], [4.09, 4.52, 9.24], [2.75, 1.18, 9.23], [0.0, 2.85, 9.93], [2.75, 5.12, 11.02], [4.12, 3.41, 11.76], [1.37, 3.41, 11.76], [5.49, 0.05, 11.76], [2.75, 1.69, 12.49], [5.49, 3.99, 13.53], [1.37, 2.28, 14.26], [4.12, 2.28, 14.26], [2.75, 5.63, 14.26], [5.49, 0.57, 15.0], [2.75, 2.87, 16.03], [4.12, 1.15, 16.77], [1.37, 1.15, 16.77], [5.49, 4.5, 16.77], [2.75, 6.14, 17.5], [5.49, 1.74, 18.54], [1.37, 0.03, 19.27], [4.12, 0.03, 19.27], [2.75, 3.38, 19.27], [5.49, 5.01, 20.01], [2.75, 0.61, 21.04], [4.12, 5.6, 21.78], [1.37, 5.6, 21.78], [5.49, 2.25, 21.78], [2.78, 3.91, 22.55], [-0.0, 6.06, 23.59], [1.36, 4.42, 24.24], [4.15, 4.39, 24.29], [2.7, 1.17, 24.15], [0.1, 2.73, 24.71], [2.73, 4.77, 26.72], [4.01, 3.15, 27.44], [1.39, 3.06, 26.71], [5.44, 6.48, 26.65], [2.79, 1.4, 27.07], [3.9, 3.23, 47.27], [2.78, 4.9, 46.68], [1.52, 3.23, 46.3], [5.16, 3.22, 45.05], [3.57, 4.9, 44.84], [0.8, 4.9, 43.77], [2.41, 3.23, 43.61], [4.28, 3.22, 42.33], [0.05, 4.9, 41.89], [1.32, 3.23, 41.43], [3.18, 3.22, 40.12], [4.79, 4.89, 40.02], [2.05, 4.89, 38.87], [0.44, 3.21, 38.77], [4.06, 3.23, 37.46], [2.8, 4.9, 37.0], [1.53, 3.22, 36.53], [5.16, 3.24, 35.22], [3.55, 4.91, 35.12], [0.8, 4.91, 34.0], [2.41, 3.23, 33.88], [4.28, 3.23, 32.59], [0.04, 4.88, 32.13], [1.34, 3.25, 31.69], [3.13, 3.26, 30.27], [4.8, 4.89, 30.25], [2.15, 4.95, 28.91], [0.39, 3.24, 28.77], [3.9, 6.58, 47.27], [2.78, 1.55, 46.68], [1.52, 6.58, 46.3], [5.16, 6.58, 45.05], [3.57, 1.55, 44.84], [0.8, 1.55, 43.77], [2.41, 6.58, 43.61], [4.28, 6.57, 42.33], [0.05, 1.55, 41.89], [1.32, 6.58, 41.43], [3.18, 6.57, 40.12], [4.79, 1.54, 40.02], [2.05, 1.54, 38.87], [0.44, 6.56, 38.77], [4.06, 6.58, 37.46], [2.8, 1.55, 37.0], [1.53, 6.57, 36.53], [5.16, 6.59, 35.22], [3.55, 1.56, 35.12], [0.8, 1.56, 33.98], [2.41, 6.58, 33.89], [4.28, 6.59, 32.57], [0.05, 1.59, 32.11], [1.31, 6.57, 31.66], [3.21, 6.58, 30.41], [4.78, 1.57, 30.24], [2.05, 1.56, 29.18], [0.57, 6.56, 29.28]], "largest_force_eV_per_A": 0.041}, "notes_on_the_results": {"warnings": ["Alone, the slab of Ca₂SnO₄ has states deep in its gap, as a face that isn't fully reconstructed does. Its bare levels, the dipole and the work may therefore be far from a real surface's, and so may the line-up where the crystals hardly bond.", "The comparison with measurements had no search of the whole zone, and took every spin–orbit shift from r²SCAN, so it doesn't test how the edges of Bi₂O₂Se are found here."]}, "run_times": ["structure search with the learned potential PET-MAD and D3 (101 atoms): 275 s on 16 vCPUs (AMD EPYC).", "r²SCAN+rVV10 potentials and edges of a bulk crystal in our DFT code, 2 runs (5 to 14 atoms): 5 to 17 s each on 16 vCPUs (AMD EPYC, Intel Xeon).", "HSE06 band edges of a bulk crystal in our DFT code, 2 runs (5 to 14 atoms): 6 to 13 s each on 16 vCPUs (AMD EPYC).", "r²SCAN+rVV10 relaxation of a slab in our DFT code, 7 runs (45 to 101 atoms): 45 to 906 s each on 16 vCPUs (Intel Xeon).", "r²SCAN+rVV10 single point of a slab in our DFT code, 7 runs (45 to 101 atoms): 47 to 322 s each on 16 vCPUs (Intel Xeon).", "HSE06 band edges of Bi₂O₂Se, at listed points and over the zone, in our DFT code (5 atoms): 14 s on 16 vCPUs (AMD EPYC).", "HSE06 band edges of Bi₂O₂Se over the zone, without and with spin–orbit coupling, each started from r²SCAN, in our DFT code (5 atoms): 34 s on 16 vCPUs (Intel Xeon).", "HSE06 band edges of Ca₂SnO₄, at listed points and over the zone, in our DFT code (14 atoms): 14 s on 16 vCPUs (AMD EPYC)."]}